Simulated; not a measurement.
{"material": "P6₃/mmc TaS₂(0001) on C2/c SnNb₂O₆(100)", "family": "metals on semiconductors and insulators", "design": {"substrate": "SnNb2O6", "film": "TaS2", "fit": 1}, "method": "One abrupt interface between two stoichiometric slabs in vacuum, at 0 K, with the film strained to the substrate. Indices are on the axes of each space group's standard setting. Each crystal was relaxed beforehand in r²SCAN+rVV10 in VASP. The learned potential PET-MAD ranked its faces and endings, and with D3 chose the arrangement, and but for magnetic metals and some other magnets set the film's thinning and inner displacements and each slab's far face, which DFT holds as they are. r²SCAN+rVV10 in our DFT code (PAW, 480 eV, dipole correction) relaxed up to 6 Å on each side of the interface, and the same atoms of each slab alone, for up to three pairs of endings. The values are those of the pair with the highest work of separation less the cost of its two cuts, which is the potential's less what the bare slabs gain in DFT. Band edges are those of the unstrained bulk crystals in HSE06, plus any spin–orbit shift from r²SCAN in VASP, lined up by the atoms' potentials in each slab's middle, and followed to the interface along any field there.", "check_against_measurements": {"summary": "The barriers were compared with published measurements on 249 pairs, whatever face was measured and with a pair's two barriers related by its measured gap, and were 0.45 eV off for electrons and 0.53 for holes (root mean square), with the largest misses on wide gaps. Their differences between two substrates under one metal beat predicting none, though for electrons only narrowly without the gaps of over 5 eV, but those between two metals on one substrate didn't: they were 0.44 eV off against 0.38, though 70% of those measured at 0.2 eV or more had the right sign. The works were compared with those of 62 pairs, mostly from liquid drops on ceramics or glass and then raised by 28% (the median by which the solid metals' calculated surface energies exceed their liquids' measured surface tensions), and were 0.76 J/m² too high on average, most of all on nitrides, SiC and diamond, and their differences were worse than predicting none (1.04 against 0.54 J/m²). The dipole is unchecked. Where two metals' barriers were calculated to differ by 0.65 eV or more, the measured difference was typically a third of that, so a ranking of metals is the calculation's, and may not hold in real contacts. The 25 electron barriers that were calculated at 0.6 eV or less, with 1.5 eV or more for holes, were 0.5 eV too low on average. About a fifth of the library was added after this comparison: most of its magnets, ordered alloys and semimetals, every crystal of over 24 atoms, and those with Pr, Nd or a noble gas. Eleven electron barriers with those metals, seven of them Cr's, were then 0.77 eV off, or 0.43 without Cr on BN, which was 2.2 eV too low. Three more were stopped unfinished.", "properties": {"electron barrier": {"bar": "missed, with an error in a change of substrate of 0.63 eV, against a bar of 0.40 and 1.31 for predicting no change", "least_change_taken_as_resolved": "0.65 eV"}, "hole barrier": {"bar": "missed, with an error in a change of substrate of 0.80 eV, against a bar of 0.40 and 1.71 for predicting no change", "least_change_taken_as_resolved": "0.8 eV"}}, "failed": {"a barrier's change between two metals on one substrate": "an error of 0.44 eV, against a bar of 0.40 and 0.38 for predicting no change", "work of separation": "an error in a change of 1.04 J/m², against a bar of 0.45 and 0.54 for predicting no change"}}, "known_limit": "Against measurements of liquid metals on crystals with a gap, this method's works of separation did worse than predicting no change. They are those of ideal, clean faces, and can be many times the measured ones, above all on diamond, SiC and nitrides. Our DFT code often warns that a k-mesh, which is shifted off Γ, lacks the crystal's symmetry. For 107 bulk crystals with that warning, the HSE06 gaps were within 0.1 eV of VASP's. Its effect on the slabs is untested.", "warnings": ["Nothing tests how far the two crystals would react in time, or whether this interface could be grown. Other faces, endings or oxygen contents can give very different values."], "caution": "Some of these results are doubtful; see the notes after them.", "substrate": {"formula": "SnNb2O6", "space_group": "C2/c", "lattice_lengths_A": [17.081, 4.876, 5.55], "face": "(100)", "cells_in_the_ending": 1, "outer_planes_before_relaxing": "Sn, O₂ at 1.2 Å, O₂ at 2.4 Å, Nb₂ at 2.9 Å (the cut goes through a plane of Sn₂, and leaves it partly filled, with Sn)", "on_the_relaxed_bare_face": "each element's outermost atom lies at a depth of 0.0 Å for Sn, 0.8 Å for O and 2.4 Å for Nb", "hse06_gap_eV": 2.48, "r2scan_rvv10_gap_without_spin_orbit_coupling_eV": 1.91, "spin_orbit_coupling_included": true, "bare_ionisation_energy_eV": 5.57, "bare_electron_affinity_eV": 3.09}, "film": {"formula": "TaS2", "space_group": "P6_3/mmc", "lattice_lengths_A": [3.322, 3.322, 12.152], "face": "(0001)", "cells_in_the_ending": 1, "outer_planes_before_relaxing": "S, Ta at 1.6 Å", "on_the_relaxed_bare_face": "each element's outermost atom lies at a depth of 0.0 Å for S and 1.6 Å for Ta", "note": "The lattice lengths are the unstrained crystal's, and the bare levels the strained film's.", "bare_work_function_eV": 6.05}, "fit": "6 cells of TaS₂(0001) on 2 of SnNb₂O₆(100), with [1-100] along [001], in 54.1 Å² and 144 atoms; the film is strained by −2.1% and −3.5% in the plane and +2.2% along its normal", "values": {"electron_barrier_eV": 2.32, "hole_barrier_eV": 0.17, "work_of_separation_J_per_m2": 0.26, "shortest_distance_across_A": 3.17, "interface_dipole_eV": 0.64}, "standard_errors": {"electron_barrier_eV": 0.2, "hole_barrier_eV": 0.2, "interface_dipole_eV": 0.2}, "definitions": {"electron_barrier_eV": "The substrate's conduction edge less the Fermi level.", "hole_barrier_eV": "The Fermi level less the substrate's valence edge.", "work_of_separation_J_per_m2": "The energy to part the interface into two relaxed slabs, with the film still strained.", "shortest_distance_across_A": "The shortest distance between an atom of the substrate and one of the film.", "interface_dipole_eV": "How far joining raises the film's levels against the substrate's, from where a common vacuum level puts them.", "standard_errors": "Rough allowances for tied endings, a field in a slab, charge in r²SCAN's bands or a semimetal's gap on the k-mesh. They aren't statistical, and leave out the method's own error."}, "search": ["the learned potential PET-MAD, with D3's dispersion, relaxed 32 placings, and has a work of separation of 0.42 J/m² for this one", "SnNb₂O₆ ends, before relaxing and in one cell of its face, in Sn, O₂ at 1.2 Å, O₂ at 2.4 Å, Nb₂ at 2.9 Å (the cut goes through a plane of Sn₂, and leaves it partly filled, with Sn)", "TaS₂ ends, before relaxing and in one cell of its face, in S, Ta at 1.6 Å"], "other_endings": [], "bonding": "shortest distance across 3.17 Å (S–Sn, the film's atom first); contacts within 1.17 times their covalent radii and 0.7 Å of both atoms' shortest: none", "structure": {"cell_A": [[0.0, 5.55, 0.0], [-9.753, 0.0, 0.0], [0.0, 0.0, 50.4]], "symbols": "Sn O O O O Nb Nb O O O O Nb Nb O O O O Sn Sn O O O O Nb Nb O O O O Nb Nb O O O O Sn Sn O O O O Nb Nb O O O O Nb Nb O O O O Sn Sn O O O O Nb Nb O O O O Nb Nb O O O O Sn Sn O O O O Nb Nb O O O O Nb Nb O O O O Sn Sn O O O O Nb Nb O O O O Nb Nb O O O O Sn S Ta S S Ta S S Ta S S Ta S S Ta S S Ta S S Ta S S Ta S S Ta S S Ta S S Ta S S Ta S", "substrate_atoms": 108, "positions_from_the_learned_potential_A": [[-3.87, 0.71, 6.83], [-2.9, 4.57, 7.6], [-2.26, 1.7, 7.73], [-4.77, 2.81, 8.77], [-0.08, 0.15, 8.68], [-3.61, 4.15, 9.24], [-1.34, 1.46, 9.28], [-2.69, 0.39, 10.17], [-2.16, 3.18, 10.14], [-4.62, 4.39, 11.14], [-0.28, 1.6, 11.2], [-3.71, 0.62, 12.04], [-1.17, 3.4, 12.04], [-2.64, 2.05, 12.5], [-2.24, 4.83, 12.5], [-4.49, 0.19, 13.7], [-0.39, 2.97, 13.7], [-1.14, 1.09, 14.94], [-3.74, 3.86, 14.94], [-0.39, 4.76, 16.17], [-4.49, 1.98, 16.17], [-2.24, 2.9, 17.37], [-2.64, 0.12, 17.37], [-1.17, 4.33, 17.83], [-3.71, 1.55, 17.83], [-0.31, 0.59, 18.68], [-4.57, 3.37, 18.68], [-2.13, 4.51, 19.73], [-2.75, 1.73, 19.73], [-1.27, 0.77, 20.58], [-3.61, 3.55, 20.58], [-0.2, 2.2, 21.04], [-4.67, 4.98, 21.04], [-2.05, 0.34, 22.24], [-2.83, 3.12, 22.24], [-3.58, 1.24, 23.48], [-1.3, 4.01, 23.48], [-2.83, 4.91, 24.71], [-2.05, 2.13, 24.71], [-4.67, 3.05, 25.91], [-0.2, 0.27, 25.91], [-3.6, 4.46, 26.38], [-1.28, 1.68, 26.37], [-2.71, 0.72, 27.24], [-2.14, 3.49, 27.2], [-4.59, 4.69, 28.25], [-0.3, 1.88, 28.29], [-3.7, 0.94, 29.18], [-1.11, 3.63, 29.13], [-2.62, 2.35, 29.62], [-2.31, 5.02, 29.66], [-4.4, 0.52, 30.81], [-0.28, 3.34, 30.72], [-3.42, 4.36, 31.59], [-8.75, 0.71, 6.83], [-7.78, 4.57, 7.6], [-7.14, 1.7, 7.73], [-9.64, 2.81, 8.77], [-4.96, 0.15, 8.68], [-8.49, 4.15, 9.24], [-6.22, 1.46, 9.28], [-7.57, 0.39, 10.17], [-7.04, 3.18, 10.14], [-9.5, 4.39, 11.14], [-5.16, 1.6, 11.2], [-8.58, 0.62, 12.04], [-6.05, 3.4, 12.04], [-7.52, 2.05, 12.5], [-7.11, 4.83, 12.5], [-9.37, 0.19, 13.7], [-5.26, 2.97, 13.7], [-6.02, 1.09, 14.94], [-8.61, 3.86, 14.94], [-5.26, 4.76, 16.17], [-9.37, 1.98, 16.17], [-7.11, 2.9, 17.37], [-7.52, 0.12, 17.37], [-6.05, 4.33, 17.83], [-8.58, 1.55, 17.83], [-5.18, 0.59, 18.68], [-9.45, 3.37, 18.68], [-7.01, 4.51, 19.73], [-7.62, 1.73, 19.73], [-6.14, 0.77, 20.58], [-8.48, 3.55, 20.58], [-5.08, 2.2, 21.04], [-9.55, 4.98, 21.04], [-6.93, 0.34, 22.24], [-7.7, 3.12, 22.24], [-8.46, 1.24, 23.48], [-6.17, 4.01, 23.48], [-7.7, 4.91, 24.71], [-6.93, 2.13, 24.71], [-9.55, 3.05, 25.91], [-5.08, 0.27, 25.91], [-8.47, 4.46, 26.39], [-6.16, 1.68, 26.37], [-7.59, 0.72, 27.26], [-7.02, 3.49, 27.2], [-9.47, 4.68, 28.26], [-5.19, 1.89, 28.28], [-8.58, 0.92, 29.22], [-5.96, 3.63, 29.14], [-7.49, 2.35, 29.67], [-7.17, 5.0, 29.65], [-9.23, 0.43, 30.84], [-5.1, 3.41, 30.73], [-8.27, 4.16, 31.52], [-6.21, 0.8, 43.57], [-6.21, 4.5, 41.98], [-6.2, 0.8, 40.4], [-7.82, 5.44, 37.42], [-6.2, 4.5, 35.84], [-7.82, 5.45, 34.29], [-9.46, 0.8, 43.57], [-9.46, 4.5, 41.98], [-9.45, 0.8, 40.4], [-1.32, 5.43, 37.42], [-9.45, 4.51, 35.85], [-1.32, 5.43, 34.25], [-7.83, 3.58, 43.57], [-7.83, 1.72, 41.98], [-7.83, 3.58, 40.4], [-9.45, 2.66, 37.42], [-7.82, 1.76, 35.85], [-9.44, 2.66, 34.25], [-2.96, 0.8, 43.57], [-2.96, 4.5, 41.98], [-2.95, 0.8, 40.4], [-4.57, 5.43, 37.41], [-2.94, 4.51, 35.85], [-4.57, 5.42, 34.26], [-1.33, 3.58, 43.57], [-1.33, 1.72, 41.98], [-1.33, 3.58, 40.4], [-2.94, 2.65, 37.42], [-1.32, 1.73, 35.84], [-2.94, 2.65, 34.27], [-4.58, 3.58, 43.57], [-4.58, 1.72, 41.98], [-4.58, 3.58, 40.4], [-6.19, 2.66, 37.43], [-4.57, 1.74, 35.84], [-6.2, 2.66, 34.25]], "relaxed_positions_A": [[-3.87, 0.71, 6.83], [-2.9, 4.57, 7.6], [-2.26, 1.7, 7.73], [-4.77, 2.81, 8.77], [-0.08, 0.15, 8.68], [-3.61, 4.15, 9.24], [-1.34, 1.46, 9.28], [-2.69, 0.39, 10.17], [-2.16, 3.18, 10.14], [-4.62, 4.39, 11.14], [-0.28, 1.6, 11.2], [-3.71, 0.62, 12.04], [-1.17, 3.4, 12.04], [-2.64, 2.05, 12.5], [-2.24, 4.83, 12.5], [-4.49, 0.19, 13.7], [-0.39, 2.97, 13.7], [-1.14, 1.09, 14.94], [-3.74, 3.86, 14.94], [-0.39, 4.76, 16.17], [-4.49, 1.98, 16.17], [-2.24, 2.9, 17.37], [-2.64, 0.12, 17.37], [-1.17, 4.33, 17.83], [-3.71, 1.55, 17.83], [-0.31, 0.59, 18.68], [-4.57, 3.37, 18.68], [-2.13, 4.51, 19.73], [-2.75, 1.73, 19.73], [-1.27, 0.77, 20.58], [-3.61, 3.55, 20.58], [-0.2, 2.2, 21.04], [-4.67, 4.98, 21.04], [-2.05, 0.34, 22.24], [-2.83, 3.12, 22.24], [-3.58, 1.24, 23.48], [-1.3, 4.01, 23.48], [-2.83, 4.91, 24.71], [-2.05, 2.13, 24.71], [-4.67, 3.05, 25.91], [-0.2, 0.27, 25.91], [-3.6, 4.47, 26.37], [-1.27, 1.69, 26.37], [-2.71, 0.72, 27.25], [-2.14, 3.5, 27.2], [-4.59, 4.69, 28.24], [-0.3, 1.88, 28.28], [-3.7, 0.94, 29.17], [-1.11, 3.64, 29.11], [-2.62, 2.36, 29.63], [-2.31, 5.02, 29.67], [-4.41, 0.49, 30.78], [-0.26, 3.31, 30.69], [-3.43, 4.32, 31.53], [-8.75, 0.71, 6.83], [-7.78, 4.57, 7.6], [-7.14, 1.7, 7.73], [-9.64, 2.81, 8.77], [-4.96, 0.15, 8.68], [-8.49, 4.15, 9.24], [-6.22, 1.46, 9.28], [-7.57, 0.39, 10.17], [-7.04, 3.18, 10.14], [-9.5, 4.39, 11.14], [-5.16, 1.6, 11.2], [-8.58, 0.62, 12.04], [-6.05, 3.4, 12.04], [-7.52, 2.05, 12.5], [-7.11, 4.83, 12.5], [-9.37, 0.19, 13.7], [-5.26, 2.97, 13.7], [-6.02, 1.09, 14.94], [-8.61, 3.86, 14.94], [-5.26, 4.76, 16.17], [-9.37, 1.98, 16.17], [-7.11, 2.9, 17.37], [-7.52, 0.12, 17.37], [-6.05, 4.33, 17.83], [-8.58, 1.55, 17.83], [-5.18, 0.59, 18.68], [-9.45, 3.37, 18.68], [-7.01, 4.51, 19.73], [-7.62, 1.73, 19.73], [-6.14, 0.77, 20.58], [-8.48, 3.55, 20.58], [-5.08, 2.2, 21.04], [-9.55, 4.98, 21.04], [-6.93, 0.34, 22.24], [-7.7, 3.12, 22.24], [-8.46, 1.24, 23.48], [-6.17, 4.01, 23.48], [-7.7, 4.91, 24.71], [-6.93, 2.13, 24.71], [-9.55, 3.05, 25.91], [-5.08, 0.27, 25.91], [-8.48, 4.47, 26.38], [-6.16, 1.69, 26.37], [-7.59, 0.72, 27.27], [-7.02, 3.49, 27.21], [-9.47, 4.68, 28.25], [-5.19, 1.89, 28.27], [-8.58, 0.93, 29.19], [-5.96, 3.63, 29.11], [-7.5, 2.36, 29.68], [-7.18, 5.0, 29.66], [-9.25, 0.41, 30.8], [-5.1, 3.37, 30.7], [-8.28, 4.15, 31.46], [-6.2, 0.8, 43.59], [-6.2, 4.49, 42.0], [-6.2, 0.8, 40.43], [-7.83, 5.44, 37.46], [-6.21, 4.51, 35.88], [-7.83, 5.46, 34.31], [-9.45, 0.8, 43.59], [-9.45, 4.49, 42.0], [-9.45, 0.8, 40.43], [-1.33, 5.43, 37.46], [-9.45, 4.51, 35.88], [-1.34, 5.43, 34.29], [-7.83, 3.57, 43.59], [-7.83, 1.72, 42.0], [-7.83, 3.58, 40.43], [-9.45, 2.67, 37.47], [-7.83, 1.76, 35.89], [-9.46, 2.67, 34.29], [-2.95, 0.8, 43.59], [-2.95, 4.49, 42.0], [-2.95, 0.8, 40.43], [-4.57, 5.43, 37.46], [-2.95, 4.5, 35.89], [-4.57, 5.43, 34.3], [-1.33, 3.57, 43.59], [-1.33, 1.72, 42.0], [-1.32, 3.58, 40.43], [-2.95, 2.65, 37.47], [-1.32, 1.73, 35.89], [-2.95, 2.64, 34.31], [-4.58, 3.57, 43.59], [-4.58, 1.72, 42.0], [-4.57, 3.58, 40.43], [-6.2, 2.67, 37.47], [-4.59, 1.74, 35.89], [-6.2, 2.67, 34.29]], "largest_force_eV_per_A": 0.038}, "notes_on_the_results": {"warnings": ["SnNb₂O₆'s bare levels, and so the dipole, are those of its partly filled plane, and may be far from a real surface's. So may the line-up, where the crystals hardly bond.", "The Fermi level has reached r²SCAN's own valence band, whose carriers hold it back, so the barriers are less sure. The edges are read just behind the relaxed atoms."]}, "run_times": ["structure search with the learned potential PET-MAD and D3 (144 atoms): 419 s on 16 vCPUs (AMD EPYC).", "r²SCAN+rVV10 potentials and edges of a bulk crystal in our DFT code (18 atoms): 25 s on 16 vCPUs (Intel Xeon).", "HSE06 band edges of a bulk crystal in our DFT code (18 atoms): 12 s on 60 vCPUs (AMD EPYC).", "r²SCAN+rVV10 relaxation of a slab in our DFT code, 3 runs (36 to 144 atoms): 26 to 207 s each on 16 vCPUs (AMD EPYC, Intel Xeon).", "r²SCAN+rVV10 single point of a slab in our DFT code, 3 runs (36 to 144 atoms): 26 to 454 s each on 16 vCPUs (AMD EPYC, Intel Xeon)."]}